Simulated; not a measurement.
{"material": "I4/mcm Mo₂B(101) on P2₁ Te₂O₅(001)", "family": "metals on semiconductors and insulators", "design": {"substrate": "Te2O5", "film": "Mo2B", "fit": 1}, "method": "One abrupt interface between two stoichiometric slabs in vacuum, at 0 K, with the film strained to the substrate. Indices are on the axes of each space group's standard setting. Each crystal was relaxed beforehand in r²SCAN+rVV10 in VASP. The learned potential PET-MAD ranked its faces and endings, and with D3 chose the arrangement, and but for magnetic metals and some other magnets set the film's thinning and inner displacements and each slab's far face, which DFT holds as they are. r²SCAN+rVV10 in our DFT code (PAW, 480 eV, dipole correction) relaxed up to 6 Å on each side of the interface, and the same atoms of each slab alone, for up to three pairs of endings. The values are those of the pair with the highest work of separation less the cost of its two cuts, which is the potential's less what the bare slabs gain in DFT. Band edges are those of the unstrained bulk crystals in HSE06, plus any spin–orbit shift from r²SCAN in VASP, lined up by the atoms' potentials in each slab's middle, and followed to the interface along any field there.", "check_against_measurements": {"summary": "The barriers were compared with published measurements on 249 pairs, whatever face was measured and with a pair's two barriers related by its measured gap, and were 0.45 eV off for electrons and 0.53 for holes (root mean square), with the largest misses on wide gaps. Their differences between two substrates under one metal beat predicting none, though for electrons only narrowly without the gaps of over 5 eV, but those between two metals on one substrate didn't: they were 0.44 eV off against 0.38, though 70% of those measured at 0.2 eV or more had the right sign. The works were compared with those of 62 pairs, mostly from liquid drops on ceramics or glass and then raised by 28% (the median by which the solid metals' calculated surface energies exceed their liquids' measured surface tensions), and were 0.76 J/m² too high on average, most of all on nitrides, SiC and diamond, and their differences were worse than predicting none (1.04 against 0.54 J/m²). The dipole is unchecked. Where two metals' barriers were calculated to differ by 0.65 eV or more, the measured difference was typically a third of that, so a ranking of metals is the calculation's, and may not hold in real contacts. The 25 electron barriers that were calculated at 0.6 eV or less, with 1.5 eV or more for holes, were 0.5 eV too low on average. About a fifth of the library was added after this comparison: most of its magnets, ordered alloys and semimetals, every crystal of over 24 atoms, and those with Pr, Nd or a noble gas. Eleven electron barriers with those metals, seven of them Cr's, were then 0.77 eV off, or 0.43 without Cr on BN, which was 2.2 eV too low. Three more were stopped unfinished.", "properties": {"electron barrier": {"bar": "missed, with an error in a change of substrate of 0.63 eV, against a bar of 0.40 and 1.31 for predicting no change", "least_change_taken_as_resolved": "0.65 eV"}, "hole barrier": {"bar": "missed, with an error in a change of substrate of 0.80 eV, against a bar of 0.40 and 1.71 for predicting no change", "least_change_taken_as_resolved": "0.8 eV"}}, "failed": {"a barrier's change between two metals on one substrate": "an error of 0.44 eV, against a bar of 0.40 and 0.38 for predicting no change", "work of separation": "an error in a change of 1.04 J/m², against a bar of 0.45 and 0.54 for predicting no change"}}, "known_limit": "Against measurements of liquid metals on crystals with a gap, this method's works of separation did worse than predicting no change. They are those of ideal, clean faces, and can be many times the measured ones, above all on diamond, SiC and nitrides.", "warnings": ["Nothing tests how far the two crystals would react in time, or whether this interface could be grown. Other faces, endings or oxygen contents can give very different values."], "caution": "Some of these results are doubtful; see the notes after them.", "substrate": {"formula": "Te2O5", "space_group": "P2_1", "lattice_lengths_A": [5.371, 4.681, 7.903], "face": "(001)", "cells_in_the_ending": 1, "outer_planes_before_relaxing": "O, Te at 0.8 Å, O₂ at 2.1 Å, O₂ at 3.0 Å (the cut goes through a plane of O₂, and leaves it partly filled, with O)", "on_the_relaxed_bare_face": "each element's outermost atom lies at a depth of 0.0 Å for O and 0.8 Å for Te", "hse06_gap_eV": 3.33, "r2scan_rvv10_gap_without_spin_orbit_coupling_eV": 2.56, "spin_orbit_coupling_included": true, "bare_ionisation_energy_eV": 8.29, "bare_electron_affinity_eV": 4.95}, "film": {"formula": "Mo2B", "space_group": "I4/mcm", "lattice_lengths_A": [5.533, 5.533, 4.753], "face": "(101)", "cells_in_the_ending": 1, "outer_planes_before_relaxing": "MoB, Mo at 0.6 Å, MoB at 1.9 Å, Mo at 2.4 Å", "on_the_relaxed_bare_face": "each element's outermost atom lies at a depth of 0.0 Å for Mo and 0.4 Å for B", "note": "The lattice lengths are the unstrained crystal's, and the bare levels the strained film's.", "bare_work_function_eV": 4.22}, "fit": "4 cells of Mo₂B(101) on 3 of Te₂O₅(001), with [010] along [100], in 75.4 Å² and 210 atoms; the film is strained by −2.9% and −3.8% in the plane and +2.6% along its normal", "values": {"electron_barrier_eV": 0.69, "hole_barrier_eV": 2.65, "work_of_separation_J_per_m2": 2.73, "shortest_distance_across_A": 1.42, "interface_dipole_eV": -1.42}, "standard_errors": {}, "definitions": {"electron_barrier_eV": "The substrate's conduction edge less the Fermi level.", "hole_barrier_eV": "The Fermi level less the substrate's valence edge.", "work_of_separation_J_per_m2": "The energy to part the interface into two relaxed slabs, with the film still strained.", "shortest_distance_across_A": "The shortest distance between an atom of the substrate and one of the film.", "interface_dipole_eV": "How far joining raises the film's levels against the substrate's, from where a common vacuum level puts them."}, "search": ["the learned potential PET-MAD, with D3's dispersion, relaxed 32 placings, and has a work of separation of 2.85 J/m² for this one", "Te₂O₅ ends, before relaxing and in one cell of its face, in O, Te at 0.8 Å, O₂ at 2.1 Å, O₂ at 3.0 Å (the cut goes through a plane of O₂, and leaves it partly filled, with O)", "Mo₂B ends, before relaxing and in one cell of its face, in MoB, Mo at 0.6 Å, MoB at 1.9 Å, Mo at 2.4 Å"], "other_endings": [], "bonding": "shortest distance across 1.42 Å (B–O, the film's atom first); contacts within 1.17 times their covalent radii and 0.7 Å of both atoms' shortest: B–O 1.3 per nm² at 1.42 Å, Mo–O 8.0 per nm² at 1.99–2.20 Å, Mo–Te 4.0 per nm² at 2.73–2.83 Å", "structure": {"cell_A": [[0.0, 5.371, 0.0], [-14.042, 0.0, 0.0], [0.0, 0.0, 50.4]], "symbols": "O Te O O O O Te Te O O O O Te O O Te O O O O Te Te O O O O Te O O Te O O O O Te Te O O O O Te O O Te O O O O Te Te O O O O Te O O Te O O O O Te Te O O O O Te O O Te O O O O Te Te O O O O Te O O Te O O O O Te Te O O O O Te O O Te O O O O Te Te O O O O Te O O Te O O O O Te Te O O O O Te O Mo B Mo Mo B Mo Mo B Mo Mo B Mo Mo B Mo Mo B Mo Mo B Mo Mo B Mo Mo B Mo Mo B Mo Mo B Mo Mo B Mo Mo B Mo Mo B Mo Mo B Mo Mo B Mo Mo B Mo Mo B Mo Mo B Mo Mo B Mo Mo B Mo Mo B Mo Mo B Mo Mo B Mo Mo B Mo Mo B Mo Mo B Mo Mo B Mo", "substrate_atoms": 126, "positions_from_the_learned_potential_A": [[-7.6, 0.84, 7.37], [-9.09, 1.3, 8.25], [-8.41, 2.68, 9.48], [-8.94, 5.3, 9.64], [-6.36, 1.24, 10.45], [-6.29, 3.91, 10.49], [-7.53, 2.62, 11.17], [-5.21, 5.28, 11.31], [-8.63, 3.98, 11.98], [-8.69, 1.3, 12.01], [-6.57, 2.54, 12.83], [-6.04, 5.24, 13.01], [-7.01, 1.25, 14.19], [-5.37, 1.57, 15.02], [-7.71, 2.97, 15.12], [-9.35, 3.29, 15.96], [-8.38, 4.67, 17.14], [-8.92, 2.01, 17.32], [-6.3, 3.3, 18.12], [-6.31, 0.62, 18.16], [-7.53, 4.66, 18.79], [-5.19, 1.94, 18.98], [-8.65, 0.62, 19.61], [-8.64, 3.31, 19.65], [-6.58, 4.59, 20.45], [-6.04, 1.94, 20.63], [-7.01, 3.32, 21.81], [-5.37, 3.63, 22.65], [-7.71, 5.04, 22.75], [-9.35, 5.35, 23.58], [-8.49, 1.3, 24.96], [-8.8, 4.02, 24.91], [-6.39, 5.34, 25.9], [-6.47, 2.6, 25.92], [-7.67, 1.25, 26.66], [-5.32, 3.94, 26.65], [-8.92, 2.59, 27.39], [-8.88, 5.26, 27.42], [-6.83, 1.22, 28.39], [-6.06, 3.88, 28.37], [-6.51, 5.21, 29.89], [-3.01, 3.28, 30.37], [-2.92, 0.84, 7.37], [-4.41, 1.3, 8.25], [-3.73, 2.68, 9.48], [-4.26, 5.3, 9.64], [-1.68, 1.24, 10.45], [-1.61, 3.91, 10.49], [-2.85, 2.62, 11.17], [-0.53, 5.28, 11.31], [-3.95, 3.98, 11.98], [-4.0, 1.3, 12.01], [-1.89, 2.54, 12.83], [-1.36, 5.24, 13.01], [-2.33, 1.25, 14.19], [-0.69, 1.57, 15.02], [-3.03, 2.97, 15.12], [-4.67, 3.29, 15.96], [-3.7, 4.67, 17.14], [-4.24, 2.01, 17.32], [-1.62, 3.3, 18.12], [-1.63, 0.62, 18.16], [-2.85, 4.66, 18.79], [-0.5, 1.94, 18.98], [-3.97, 0.62, 19.61], [-3.96, 3.31, 19.65], [-1.9, 4.59, 20.45], [-1.36, 1.94, 20.63], [-2.33, 3.32, 21.81], [-0.69, 3.63, 22.65], [-3.03, 5.04, 22.75], [-4.67, 5.35, 23.58], [-3.85, 1.39, 24.8], [-4.3, 4.08, 25.01], [-1.76, 5.33, 25.68], [-1.7, 2.61, 25.64], [-2.93, 1.36, 26.41], [-0.7, 3.96, 26.53], [-4.03, 2.64, 27.28], [-4.03, 5.35, 27.36], [-1.92, 1.25, 28.05], [-1.79, 3.87, 28.13], [-2.68, 5.21, 29.21], [-0.9, 5.24, 30.21], [-12.28, 0.84, 7.37], [-13.77, 1.3, 8.25], [-13.09, 2.68, 9.48], [-13.62, 5.3, 9.64], [-11.04, 1.24, 10.45], [-10.97, 3.91, 10.49], [-12.21, 2.62, 11.17], [-9.89, 5.28, 11.31], [-13.31, 3.98, 11.98], [-13.37, 1.3, 12.01], [-11.25, 2.54, 12.83], [-10.72, 5.24, 13.01], [-11.69, 1.25, 14.19], [-10.05, 1.57, 15.02], [-12.39, 2.97, 15.12], [-14.03, 3.29, 15.96], [-13.06, 4.67, 17.14], [-13.6, 2.01, 17.32], [-10.98, 3.3, 18.12], [-10.99, 0.62, 18.16], [-12.21, 4.66, 18.79], [-9.87, 1.94, 18.98], [-13.33, 0.62, 19.61], [-13.32, 3.31, 19.65], [-11.26, 4.59, 20.45], [-10.72, 1.94, 20.63], [-11.69, 3.32, 21.81], [-10.05, 3.63, 22.65], [-12.39, 5.04, 22.75], [-14.03, 5.35, 23.58], [-13.18, 1.32, 24.98], [-13.63, 4.07, 24.99], [-10.97, 5.29, 25.56], [-11.02, 2.72, 25.51], [-12.02, 1.36, 26.45], [-9.9, 3.95, 26.47], [-13.52, 2.78, 27.4], [-13.61, 5.28, 27.5], [-12.29, 0.72, 29.62], [-11.07, 3.96, 28.1], [-12.73, 4.27, 28.96], [-10.07, 4.86, 30.82], [-9.43, 1.08, 43.03], [-7.93, 2.77, 42.69], [-10.12, 3.65, 42.6], [-8.02, 4.61, 41.33], [-6.72, 2.73, 41.15], [-8.72, 1.81, 40.7], [-10.0, 3.71, 39.49], [-12.04, 2.77, 39.1], [-7.16, 3.66, 38.91], [-8.54, 1.87, 37.64], [-10.62, 2.77, 37.35], [-9.2, 4.56, 37.05], [-7.06, 3.67, 35.78], [-9.2, 2.78, 35.57], [-11.24, 3.72, 35.19], [-9.02, 4.52, 33.96], [-7.53, 2.8, 33.54], [-9.75, 1.95, 33.36], [-11.17, 3.58, 32.04], [-6.23, 2.81, 32.01], [-8.24, 3.78, 31.54], [-12.94, 3.77, 43.03], [-11.44, 0.08, 42.69], [-13.63, 0.96, 42.6], [-11.53, 1.93, 41.33], [-10.23, 0.05, 41.15], [-12.23, 4.5, 40.7], [-13.52, 1.02, 39.49], [-1.51, 0.09, 39.1], [-10.67, 0.97, 38.91], [-12.05, 4.55, 37.64], [-0.09, 0.09, 37.35], [-12.71, 1.87, 37.05], [-10.57, 0.97, 35.78], [-12.71, 0.08, 35.59], [-0.7, 1.02, 35.22], [-12.55, 1.81, 34.02], [-11.05, 0.08, 33.47], [-13.21, 4.6, 33.37], [-0.62, 0.91, 32.04], [-9.76, 0.16, 32.06], [-11.82, 1.06, 31.45], [-2.41, 1.08, 43.03], [-0.91, 2.77, 42.69], [-3.1, 3.65, 42.6], [-1.0, 4.61, 41.33], [-13.74, 2.73, 41.15], [-1.7, 1.81, 40.7], [-2.98, 3.71, 39.49], [-5.02, 2.77, 39.1], [-0.14, 3.66, 38.91], [-1.52, 1.87, 37.64], [-3.6, 2.77, 37.35], [-2.18, 4.56, 37.05], [-0.04, 3.65, 35.78], [-2.19, 2.77, 35.63], [-4.23, 3.7, 35.21], [-1.98, 4.47, 34.03], [-0.5, 2.73, 33.51], [-2.67, 1.89, 33.48], [-4.03, 3.6, 32.09], [-13.34, 2.72, 32.08], [-1.35, 3.67, 31.61], [-5.92, 3.77, 43.03], [-4.42, 0.08, 42.69], [-6.61, 0.96, 42.6], [-4.51, 1.93, 41.33], [-3.21, 0.05, 41.15], [-5.21, 4.5, 40.7], [-6.49, 1.02, 39.49], [-8.53, 0.09, 39.1], [-3.65, 0.97, 38.91], [-5.03, 4.55, 37.64], [-7.11, 0.09, 37.35], [-5.69, 1.87, 37.05], [-3.56, 0.96, 35.81], [-5.69, 0.1, 35.57], [-7.73, 1.03, 35.2], [-5.5, 1.84, 33.97], [-4.03, 0.04, 33.55], [-6.2, 4.64, 33.35], [-7.6, 1.08, 32.14], [-2.82, 0.11, 32.23], [-4.74, 1.03, 31.56]], "relaxed_positions_A": [[-7.6, 0.84, 7.37], [-9.09, 1.3, 8.25], [-8.41, 2.68, 9.48], [-8.94, 5.3, 9.64], [-6.36, 1.24, 10.45], [-6.29, 3.91, 10.49], [-7.53, 2.62, 11.17], [-5.21, 5.28, 11.31], [-8.63, 3.98, 11.98], [-8.69, 1.3, 12.01], [-6.57, 2.54, 12.83], [-6.04, 5.24, 13.01], [-7.01, 1.25, 14.19], [-5.37, 1.57, 15.02], [-7.71, 2.97, 15.12], [-9.35, 3.29, 15.96], [-8.38, 4.67, 17.14], [-8.92, 2.01, 17.32], [-6.3, 3.3, 18.12], [-6.31, 0.62, 18.16], [-7.53, 4.66, 18.79], [-5.19, 1.94, 18.98], [-8.65, 0.62, 19.61], [-8.64, 3.31, 19.65], [-6.58, 4.59, 20.45], [-6.04, 1.94, 20.63], [-7.01, 3.32, 21.81], [-5.37, 3.63, 22.65], [-7.71, 5.04, 22.75], [-9.35, 5.35, 23.58], [-8.46, 1.28, 24.92], [-8.83, 4.02, 24.89], [-6.37, 5.34, 25.86], [-6.48, 2.61, 25.88], [-7.64, 1.24, 26.62], [-5.31, 3.92, 26.62], [-8.94, 2.56, 27.31], [-8.82, 5.24, 27.38], [-6.83, 1.23, 28.34], [-6.01, 3.9, 28.32], [-6.56, 5.25, 29.93], [-2.92, 3.33, 30.33], [-2.92, 0.84, 7.37], [-4.41, 1.3, 8.25], [-3.73, 2.68, 9.48], [-4.26, 5.3, 9.64], [-1.68, 1.24, 10.45], [-1.61, 3.91, 10.49], [-2.85, 2.62, 11.17], [-0.53, 5.28, 11.31], [-3.95, 3.98, 11.98], [-4.0, 1.3, 12.01], [-1.89, 2.54, 12.83], [-1.36, 5.24, 13.01], [-2.33, 1.25, 14.19], [-0.69, 1.57, 15.02], [-3.03, 2.97, 15.12], [-4.67, 3.29, 15.96], [-3.7, 4.67, 17.14], [-4.24, 2.01, 17.32], [-1.62, 3.3, 18.12], [-1.63, 0.62, 18.16], [-2.85, 4.66, 18.79], [-0.5, 1.94, 18.98], [-3.97, 0.62, 19.61], [-3.96, 3.31, 19.65], [-1.9, 4.59, 20.45], [-1.36, 1.94, 20.63], [-2.33, 3.32, 21.81], [-0.69, 3.63, 22.65], [-3.03, 5.04, 22.75], [-4.67, 5.35, 23.58], [-3.79, 1.35, 24.76], [-4.33, 4.05, 24.97], [-1.7, 5.32, 25.66], [-1.72, 2.62, 25.62], [-2.9, 1.32, 26.38], [-0.67, 3.92, 26.5], [-4.04, 2.6, 27.21], [-3.98, 5.3, 27.27], [-1.91, 1.22, 28.02], [-1.74, 3.85, 28.09], [-2.65, 5.17, 29.18], [-0.9, 5.23, 30.18], [-12.28, 0.84, 7.37], [-13.77, 1.3, 8.25], [-13.09, 2.68, 9.48], [-13.62, 5.3, 9.64], [-11.04, 1.24, 10.45], [-10.97, 3.91, 10.49], [-12.21, 2.62, 11.17], [-9.89, 5.28, 11.31], [-13.31, 3.98, 11.98], [-13.37, 1.3, 12.01], [-11.25, 2.54, 12.83], [-10.72, 5.24, 13.01], [-11.69, 1.25, 14.19], [-10.05, 1.57, 15.02], [-12.39, 2.97, 15.12], [-14.03, 3.29, 15.96], [-13.06, 4.67, 17.14], [-13.6, 2.01, 17.32], [-10.98, 3.3, 18.12], [-10.99, 0.62, 18.16], [-12.21, 4.66, 18.79], [-9.87, 1.94, 18.98], [-13.33, 0.62, 19.61], [-13.32, 3.31, 19.65], [-11.26, 4.59, 20.45], [-10.72, 1.94, 20.63], [-11.69, 3.32, 21.81], [-10.05, 3.63, 22.65], [-12.39, 5.04, 22.75], [-14.03, 5.35, 23.58], [-13.13, 1.3, 24.91], [-13.63, 4.06, 24.95], [-10.92, 5.32, 25.54], [-11.06, 2.76, 25.52], [-12.05, 1.39, 26.43], [-9.9, 3.96, 26.46], [-13.52, 2.69, 27.28], [-13.57, 5.22, 27.45], [-12.27, 0.75, 29.58], [-11.05, 3.99, 28.06], [-12.68, 4.36, 29.0], [-10.09, 4.89, 30.83], [-9.43, 1.12, 43.08], [-7.94, 2.81, 42.74], [-10.12, 3.69, 42.64], [-8.03, 4.65, 41.38], [-6.72, 2.77, 41.2], [-8.73, 1.85, 40.75], [-10.01, 3.75, 39.54], [-12.05, 2.81, 39.15], [-7.17, 3.7, 38.96], [-8.54, 1.91, 37.69], [-10.63, 2.81, 37.4], [-9.21, 4.6, 37.1], [-7.06, 3.71, 35.81], [-9.19, 2.82, 35.6], [-11.24, 3.76, 35.2], [-9.06, 4.57, 33.98], [-7.57, 2.85, 33.63], [-9.75, 1.97, 33.39], [-11.19, 3.6, 32.07], [-6.21, 2.88, 31.99], [-8.29, 3.74, 31.6], [-12.94, 3.81, 43.08], [-11.45, 0.12, 42.74], [-13.64, 1.0, 42.64], [-11.54, 1.97, 41.38], [-10.23, 0.09, 41.2], [-12.24, 4.54, 40.75], [-13.52, 1.06, 39.54], [-1.52, 0.13, 39.15], [-10.68, 1.01, 38.96], [-12.05, 4.59, 37.69], [-0.1, 0.13, 37.4], [-12.72, 1.91, 37.1], [-10.57, 1.02, 35.82], [-12.7, 0.12, 35.62], [-0.71, 1.05, 35.26], [-12.58, 1.84, 34.03], [-11.08, 0.13, 33.48], [-13.23, 4.64, 33.38], [-0.65, 0.94, 32.08], [-9.72, 0.21, 32.01], [-11.84, 1.13, 31.48], [-2.41, 1.12, 43.08], [-0.92, 2.81, 42.74], [-3.1, 3.69, 42.64], [-1.01, 4.65, 41.38], [-13.74, 2.77, 41.2], [-1.71, 1.85, 40.75], [-2.99, 3.75, 39.54], [-5.03, 2.81, 39.15], [-0.15, 3.7, 38.96], [-1.52, 1.91, 37.69], [-3.61, 2.81, 37.4], [-2.19, 4.6, 37.1], [-0.04, 3.7, 35.81], [-2.19, 2.8, 35.67], [-4.23, 3.75, 35.24], [-2.0, 4.51, 34.07], [-0.53, 2.78, 33.54], [-2.69, 1.93, 33.49], [-4.02, 3.64, 32.07], [-13.36, 2.78, 32.05], [-1.36, 3.73, 31.61], [-5.92, 3.81, 43.08], [-4.43, 0.12, 42.74], [-6.61, 1.0, 42.64], [-4.52, 1.97, 41.38], [-3.21, 0.09, 41.2], [-5.22, 4.54, 40.75], [-6.5, 1.06, 39.54], [-8.54, 0.13, 39.15], [-3.66, 1.01, 38.96], [-5.03, 4.59, 37.69], [-7.12, 0.13, 37.4], [-5.7, 1.91, 37.1], [-3.57, 1.0, 35.83], [-5.69, 0.14, 35.61], [-7.73, 1.06, 35.23], [-5.53, 1.88, 34.01], [-4.05, 0.08, 33.57], [-6.21, 4.66, 33.39], [-7.57, 1.13, 32.18], [-2.83, 0.15, 32.23], [-4.76, 1.1, 31.59]], "largest_force_eV_per_A": 0.06}, "notes_on_the_results": {"warnings": ["Te₂O₅'s bare levels, and so the dipole, are those of its partly filled plane, and may be far from a real surface's. So may the line-up, where the crystals hardly bond.", "The joined cell has rearranged, moving an atom of O in Te₂O₅ by 3.4 Å, and another search could end elsewhere.", "The crystals have begun to react or mix, and the values include that. These atoms have lost at least half of their shortest bonds to their own crystal, and are bonded to the other: 1 O of Te₂O₅ (from Te to Mo) and 1 O of Te₂O₅ (from Te to B)."]}, "run_times": ["structure search with the learned potential PET-MAD and D3 (210 atoms): 903 s on 16 vCPUs (AMD EPYC).", "r²SCAN+rVV10 potentials and edges of a bulk crystal in our DFT code (14 atoms): 13 s on 16 vCPUs (AMD EPYC).", "HSE06 band edges of a bulk crystal in our DFT code (14 atoms): 17 s on 16 vCPUs (AMD EPYC).", "r²SCAN+rVV10 relaxation of a slab in our DFT code, 3 runs (84 to 210 atoms): 133 to 2,474 s each on 16 vCPUs (Intel Xeon).", "r²SCAN+rVV10 single point of a slab in our DFT code, 3 runs (84 to 210 atoms): 96 to 745 s each on 16 vCPUs (Intel Xeon)."]}